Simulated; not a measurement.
{"series": "Adsorption of Si2H6 on monoclinic HfO₂(-111)", "what_changes": "how the surface is ended", "about": "These values are gathered from the members' own records, and the series may have further members that aren't given here. A pair of members is compared in the methods that have both. The methods disagree on it if two put it in opposite orders, each by more than any stated margin, and it's otherwise too close to tell if one is within that margin. Signs are counted likewise. A percentage is null where the mean size is within the margin. Agreement between methods doesn't show that they're right.", "quantities": [{"quantity": "adsorption energy, in eV", "methods_and_checks": ["Plane-wave PAW DFT, with one adsorbate in a periodic slab's cell. A learned potential proposed the poses, r²SCAN+rVV10 relaxed the best, and the other functionals took its lowest structure, which they relaxed again on metals and left as it was elsewhere, so another form may be lower in them. Each value is for the lowest structure found in which the adsorbate stays whole, counted from the clean slab and the free adsorbate, and is negative for binding. A member that reacted in every start, or in effect in its lowest structure, is missing. Reactions weren't searched for and no barrier was calculated, so a member with no remark on a lower product may be only metastable too. Members can also differ in their cell, as each one's coverage shows, and unlike surfaces in their slab's thickness and in how fully they're ended."], "members": [{"member": "bare monoclinic HfO₂(-111)", "note": "0.8 per nm²; Si bonded to the surface's O at 1.72 Å; the search also met a lower product of a reaction, at -1.45 eV in r²SCAN+rVV10; its class is unchecked against measurements", "r²SCAN+rVV10": -1.13, "rev-vdW-DF2": -0.82, "RPBE-D3": -0.61, "HSE06-D3": -1.35, "ωB97M-V": -1.14}, {"member": "chlorinated monoclinic HfO₂(-111), with 2.3 terminal Cl and 6.9 bridging Cl per nm²", "note": "0.8 per nm²; no bond to the surface; its class is unchecked against measurements", "r²SCAN+rVV10": -0.29, "rev-vdW-DF2": -0.29, "RPBE-D3": -0.31, "HSE06-D3": -0.44, "ωB97M-V": -0.37}, {"member": "fluorinated monoclinic HfO₂(-111), with 18.3 F per nm²", "note": "0.8 per nm²; H bonded to the surface's Hf at 2.27 Å; counted from a metastable form of the clean slab; its class is unchecked against measurements", "r²SCAN+rVV10": -0.43, "rev-vdW-DF2": -0.33, "RPBE-D3": -0.26, "HSE06-D3": -0.55, "ωB97M-V": -0.47}, {"member": "hydroxylated monoclinic HfO₂(-111), with 2.3 terminal OH and 2.3 bridging OH per nm²", "note": "0.8 per nm²; Si bonded to the surface's O at 1.72 Å; its class is unchecked against measurements", "r²SCAN+rVV10": -0.75, "rev-vdW-DF2": -0.47, "RPBE-D3": -0.31, "HSE06-D3": -0.97, "ωB97M-V": -0.7}, {"member": "hydroxylated monoclinic HfO₂(-111), with 2.3 terminal OH, 2.3 bridging OH and 2.3 H₂O per nm²", "note": "0.8 per nm²; H partly bonded to the surface's Hf at 2.38 Å; its class is unchecked against measurements", "r²SCAN+rVV10": -0.53, "rev-vdW-DF2": -0.42, "RPBE-D3": -0.46, "HSE06-D3": -0.65, "ωB97M-V": -0.56}], "agreement": {"margin": 0.05, "all methods": {"on_each_member's_sign": {"agree": 5, "disagree": 0}, "on_each_pair's_order": {"agree": 6, "disagree": 1, "too_close_to_tell": 3}}, "rev-vdW-DF2 against r²SCAN+rVV10": {"on_each_member's_sign": {"agree": 5, "disagree": 0}, "on_each_pair's_order": {"agree": 8, "disagree": 0, "too_close_to_tell": 2}, "mean_difference": 0.16, "mean_absolute_difference_as_percent_of_the_mean_size": 25.6, "mean_absolute_difference_in_changes_between_members_as_percent_of_their_mean_size": 40.0}, "RPBE-D3 against r²SCAN+rVV10": {"on_each_member's_sign": {"agree": 5, "disagree": 0}, "on_each_pair's_order": {"agree": 6, "disagree": 1, "too_close_to_tell": 3}, "mean_difference": 0.236, "mean_absolute_difference_as_percent_of_the_mean_size": 39.0, "mean_absolute_difference_in_changes_between_members_as_percent_of_their_mean_size": 72.5}, "HSE06-D3 against r²SCAN+rVV10": {"on_each_member's_sign": {"agree": 5, "disagree": 0}, "on_each_pair's_order": {"agree": 10, "disagree": 0}, "mean_difference": -0.166, "mean_absolute_difference_as_percent_of_the_mean_size": 26.5, "mean_absolute_difference_in_changes_between_members_as_percent_of_their_mean_size": 15.0}, "ωB97M-V against r²SCAN+rVV10": {"on_each_member's_sign": {"agree": 5, "disagree": 0}, "on_each_pair's_order": {"agree": 10, "disagree": 0}, "mean_difference": -0.022, "mean_absolute_difference_as_percent_of_the_mean_size": 6.7, "mean_absolute_difference_in_changes_between_members_as_percent_of_their_mean_size": 14.5}}}]}